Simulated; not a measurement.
{"material": "I222 Ag₂BaSnS₄(001) on Pnma NdBO₃(101)", "family": "junctions of semiconductors and insulators", "design": {"substrate": "NdBO3", "film": "Ag2BaSnS4", "fit": 1}, "method": "One abrupt interface between two stoichiometric slabs in vacuum, at 0 K, with the film strained to the substrate. Indices are on the axes of each space group's standard setting. Each crystal was relaxed beforehand in r²SCAN+rVV10 in VASP. The learned potential PET-MAD ranked its faces and endings, and with D3 chose the arrangement, and but for magnetic metals and some other magnets set the film's thinning and inner displacements and each slab's far face, which DFT holds as they are. r²SCAN+rVV10 in our DFT code (PAW, 480 eV, dipole correction) relaxed up to 6 Å on each side of the interface, and the same atoms of each slab alone, for up to three pairs of endings. The values are those of the pair with the highest work of separation less the cost of its two cuts, which is the potential's less what the bare slabs gain in DFT. Band edges are those of the unstrained bulk crystals in HSE06, plus any spin–orbit shift from r²SCAN in VASP, lined up by the atoms' potentials in each slab's middle, and followed to the interface along any field there.", "check_against_measurements": {"summary": "The valence offsets were compared with published measurements on 103 pairs, whatever face was measured, and the conduction offsets on 40, many of them derived from measured gaps. They were 0.91 and 0.93 eV off (root mean square). Half of the valence offsets were within 0.38 eV, but 19 missed by over 1 eV, and the worst by 3.9 eV. Sorted afterwards, those with a face that is said to be made neutral by a partly filled plane, or with a warning of a field, did no better than predicting no change, and those with a gap of over 6 eV were about 1.2 eV off. The work and the dipole are unchecked. About a fifth of the library was added after this comparison: most of its magnets, ordered alloys and semimetals, every crystal of over 24 atoms, and those with Pr, Nd or a noble gas.", "properties": {"valence offset": {"bar": "missed, with a mean error in a change of 0.92 eV, against a bar of 0.35 and 1.76 for predicting no change", "least_change_taken_as_resolved": "0.95 eV"}, "conduction offset": {"bar": "missed, with a mean error in a change of 0.70 eV, against a bar of 0.35 and 1.42 for predicting no change", "least_change_taken_as_resolved": "0.95 eV"}}}, "warnings": ["The 4f electrons of Nd are held in the core, as for a trivalent atom, by pslibrary's PAW files with an added f projector that was set by agreement with VASP.", "In real NdBO₃, 4f levels can lie inside this gap, which may then be narrower by half an eV or more, and neither code has them.", "Nothing tests how far the two crystals would react in time, or whether this interface could be grown. Other faces, endings or oxygen contents can give very different values."], "caution": "Some of these results are doubtful; see the notes after them.", "substrate": {"formula": "NdBO3", "space_group": "Pnma", "lattice_lengths_A": [5.695, 5.04, 8.076], "face": "(101)", "cells_in_the_ending": 1, "outer_planes_before_relaxing": "O₂, NdB at 0.4 Å, NdO₂ at 0.9 Å, BO at 1.2 Å", "on_the_relaxed_bare_face": "each element's outermost atom lies at a depth of 0.0 Å for O, 0.3 Å for B and 0.5 Å for Nd", "hse06_gap_eV": 6.42, "r2scan_rvv10_gap_without_spin_orbit_coupling_eV": 5.26, "spin_orbit_coupling_included": true, "bare_ionisation_energy_eV": 6.78, "bare_electron_affinity_eV": 0.36}, "film": {"formula": "Ag2BaSnS4", "space_group": "I222", "lattice_lengths_A": [6.845, 7.15, 8.089], "face": "(001)", "cells_in_the_ending": 1, "outer_planes_before_relaxing": "AgS₂, BaSn at 1.5 Å, AgS₂ at 3.0 Å", "on_the_relaxed_bare_face": "each element's outermost atom lies at a depth of 0.0 Å for S, 0.1 Å for Ag, 1.2 Å for Sn and 1.5 Å for Ba", "note": "The lattice lengths are the unstrained crystal's, and the bare levels the strained film's.", "hse06_gap_eV": 1.32, "r2scan_rvv10_gap_without_spin_orbit_coupling_eV": 0.72, "spin_orbit_coupling_included": true, "bare_ionisation_energy_eV": 5.12, "bare_electron_affinity_eV": 3.8}, "fit": "2 cells of Ag₂BaSnS₄(001) on 2 of NdBO₃(101), with [1-10] along [10-1], in 99.6 Å² and 256 atoms; the film is strained by +3.3% and −1.5% in the plane and −0.9% along its normal", "values": {"valence_offset_eV": 2.76, "conduction_offset_eV": -2.34, "work_of_separation_J_per_m2": 0.69, "shortest_distance_across_A": 2.55, "interface_dipole_eV": 1.1, "alignment": "straddling (type I), with the lower conduction edge in Ag₂BaSnS₄ and the higher valence edge in Ag₂BaSnS₄"}, "standard_errors": {}, "definitions": {"valence_offset_eV": "The film's valence edge less the substrate's.", "conduction_offset_eV": "The film's conduction edge less the substrate's.", "work_of_separation_J_per_m2": "The energy to part the interface into two relaxed slabs, with the film still strained.", "shortest_distance_across_A": "The shortest distance between an atom of the substrate and one of the film.", "interface_dipole_eV": "How far joining raises the film's levels against the substrate's, from where a common vacuum level puts them."}, "search": ["the learned potential PET-MAD, with D3's dispersion, relaxed 32 placings, and has a work of separation of 0.64 J/m² for this one", "NdBO₃ ends, before relaxing and in one cell of its face, in O₂, NdB at 0.4 Å, NdO₂ at 0.9 Å, BO at 1.2 Å", "Ag₂BaSnS₄ ends, before relaxing and in one cell of its face, in AgS₂, BaSn at 1.5 Å, AgS₂ at 3.0 Å", "Ag₂BaSnS₄ is chiral, and the search may have laid it in either hand", "the potential has no spin, and was given La in place of Nd"], "other_endings": [], "bonding": "shortest distance across 2.55 Å (Ba–O, the film's atom first); contacts within 1.17 times their covalent radii and 0.7 Å of both atoms' shortest: Ba–O 4.0 per nm² at 2.55–3.05 Å, S–Nd 4.0 per nm² at 2.85–3.50 Å, Ba–B 1.0 per nm² at 3.18 Å, Ag–Nd 2.0 per nm² at 3.41–3.59 Å", "structure": {"cell_A": [[0.0, 9.882, 0.0], [-10.079, 0.0, 0.0], [0.0, 0.0, 56.0]], "symbols": "O O Nd B O O Nd O B O O B O Nd O O B Nd O O O O Nd B O O Nd O B O O B O Nd O O B Nd O O O O Nd B O O Nd O B O O B O Nd O O B Nd O O O O Nd B O O Nd O B O O B O Nd O O B Nd O O O O Nd B O O Nd O B O O B O Nd O O B Nd O O O O Nd B O O Nd O B O O B O Nd O O B Nd O O O O Nd B O O Nd O B O O B O Nd O O B Nd O O O O Nd B O O Nd O B O O B O Nd O O B Nd O O Ag S S Ba Sn S S Ag Ag S S Ba Sn S S Ag Ag S S Ba Sn S S Ag Ag S S Ba Sn S S Ag Ag S S Ba Sn S S Ag Ag S S Ba Sn S S Ag Ag S S Ba Sn S S Ag Ag S S Ba Sn S S Ag Ag S S Ba Sn S S Ag Ag S S Ba Sn S S Ag Ag S S Ba Sn S S Ag Ag S S Ba Sn S S Ag", "substrate_atoms": 160, "positions_from_the_learned_potential_A": [[-0.05, 9.72, 6.85], [-2.48, 9.73, 6.86], [-3.78, 1.92, 7.37], [-1.26, 0.34, 7.23], [-4.96, 4.06, 7.71], [-2.61, 4.04, 7.74], [-3.78, 8.1, 8.0], [-1.26, 1.48, 8.03], [-3.78, 4.67, 8.01], [-1.26, 7.42, 8.53], [-3.78, 5.84, 8.76], [-1.26, 8.42, 9.47], [-3.78, 1.74, 9.68], [-1.26, 5.14, 9.45], [-0.08, 8.97, 9.89], [-2.44, 8.98, 9.89], [-3.78, 2.94, 10.37], [-1.26, 1.34, 10.46], [-4.96, 3.48, 10.78], [-2.6, 3.48, 10.79], [-0.08, 6.39, 11.59], [-2.44, 6.39, 11.59], [-3.78, 8.48, 11.95], [-1.26, 6.93, 12.03], [-4.96, 0.84, 12.49], [-2.6, 0.84, 12.49], [-3.78, 4.67, 12.78], [-1.26, 8.09, 12.79], [-3.78, 1.42, 12.87], [-1.26, 4.05, 13.43], [-3.78, 2.48, 13.73], [-1.26, 5.11, 14.29], [-3.78, 8.33, 14.37], [-1.26, 1.86, 14.39], [-0.08, 5.69, 14.68], [-2.44, 5.69, 14.68], [-3.78, 9.5, 15.08], [-1.26, 7.92, 15.18], [-4.96, 0.17, 15.5], [-2.6, 0.17, 15.5], [-0.08, 3.08, 16.32], [-2.44, 3.08, 16.32], [-3.78, 5.21, 16.64], [-1.26, 3.63, 16.74], [-4.96, 7.44, 17.14], [-2.6, 7.44, 17.14], [-3.78, 1.39, 17.43], [-1.26, 4.8, 17.45], [-3.78, 8.02, 17.52], [-1.26, 0.77, 18.08], [-3.78, 9.08, 18.39], [-1.26, 1.83, 18.95], [-3.78, 5.04, 19.03], [-1.26, 8.46, 19.04], [-0.08, 2.41, 19.33], [-2.44, 2.41, 19.33], [-3.78, 6.2, 19.78], [-1.27, 4.65, 19.86], [-4.96, 6.74, 20.22], [-2.61, 6.74, 20.22], [-0.07, 9.61, 21.14], [-2.43, 9.66, 21.01], [-3.77, 1.9, 21.38], [-1.26, 0.29, 21.52], [-4.98, 4.16, 21.94], [-2.62, 4.13, 21.9], [-3.77, 7.97, 22.27], [-1.27, 1.46, 22.24], [-3.79, 4.7, 22.34], [-1.2, 7.29, 23.05], [-3.76, 5.69, 23.28], [-1.27, 8.36, 23.93], [-3.74, 1.96, 23.82], [-1.26, 5.02, 23.81], [-0.15, 8.79, 24.58], [-2.42, 9.1, 23.98], [-3.78, 2.99, 24.75], [-1.38, 1.25, 24.65], [-5.0, 3.48, 25.14], [-2.6, 3.41, 25.32], [-5.09, 9.72, 6.85], [-7.52, 9.73, 6.86], [-8.82, 1.92, 7.37], [-6.3, 0.34, 7.23], [-10.0, 4.06, 7.71], [-7.65, 4.04, 7.74], [-8.82, 8.1, 8.0], [-6.3, 1.48, 8.03], [-8.82, 4.67, 8.01], [-6.3, 7.42, 8.53], [-8.82, 5.84, 8.76], [-6.3, 8.42, 9.47], [-8.82, 1.74, 9.68], [-6.3, 5.14, 9.45], [-5.12, 8.97, 9.89], [-7.48, 8.98, 9.89], [-8.82, 2.94, 10.37], [-6.3, 1.34, 10.46], [-10.0, 3.48, 10.78], [-7.64, 3.48, 10.79], [-5.12, 6.39, 11.59], [-7.48, 6.39, 11.59], [-8.82, 8.48, 11.95], [-6.3, 6.93, 12.03], [-10.0, 0.84, 12.49], [-7.64, 0.84, 12.49], [-8.82, 4.67, 12.78], [-6.3, 8.09, 12.79], [-8.82, 1.42, 12.87], [-6.3, 4.05, 13.43], [-8.82, 2.48, 13.73], [-6.3, 5.11, 14.29], [-8.82, 8.33, 14.37], [-6.3, 1.86, 14.39], [-5.12, 5.69, 14.68], [-7.48, 5.69, 14.68], [-8.82, 9.5, 15.08], [-6.3, 7.92, 15.18], [-10.0, 0.17, 15.5], [-7.64, 0.17, 15.5], [-5.12, 3.08, 16.32], [-7.48, 3.08, 16.32], [-8.82, 5.21, 16.64], [-6.3, 3.63, 16.74], [-10.0, 7.44, 17.14], [-7.64, 7.44, 17.14], [-8.82, 1.39, 17.43], [-6.3, 4.8, 17.45], [-8.82, 8.02, 17.52], [-6.3, 0.77, 18.08], [-8.82, 9.08, 18.39], [-6.3, 1.83, 18.95], [-8.82, 5.04, 19.03], [-6.3, 8.46, 19.04], [-5.12, 2.41, 19.33], [-7.48, 2.41, 19.33], [-8.82, 6.19, 19.8], [-6.3, 4.63, 19.88], [-10.0, 6.75, 20.23], [-7.65, 6.72, 20.27], [-5.11, 9.66, 20.93], [-7.47, 9.61, 21.17], [-8.82, 1.89, 21.35], [-6.26, 0.31, 21.45], [-9.99, 4.2, 21.82], [-7.64, 4.12, 21.91], [-8.82, 7.96, 22.4], [-6.23, 1.52, 22.09], [-8.82, 4.72, 22.28], [-6.31, 7.28, 23.02], [-8.81, 5.72, 23.22], [-6.25, 8.38, 23.86], [-8.66, 1.44, 23.72], [-6.33, 5.06, 23.84], [-5.18, 9.21, 23.77], [-7.34, 8.73, 24.61], [-8.81, 2.68, 24.33], [-6.27, 1.31, 24.49], [-10.08, 3.18, 24.42], [-7.69, 3.34, 24.76], [-1.74, 1.17, 49.05], [-7.22, 8.44, 49.15], [-6.34, 3.77, 49.15], [-9.3, 3.63, 47.69], [-4.26, 3.64, 47.93], [-4.29, 1.68, 46.48], [-9.26, 0.65, 46.48], [-1.74, 1.17, 46.07], [-6.78, 1.16, 45.48], [-7.3, 3.65, 45.15], [-6.26, 8.56, 45.15], [-9.3, 8.58, 43.81], [-9.3, 3.64, 43.82], [-9.24, 1.67, 42.44], [-4.31, 0.66, 42.44], [-6.78, 1.17, 42.29], [-1.74, 1.16, 41.32], [-7.3, 8.54, 41.17], [-6.25, 3.67, 41.16], [-9.3, 3.64, 39.8], [-9.3, 8.58, 39.81], [-4.2, 1.67, 38.43], [-9.35, 0.66, 38.43], [-1.74, 1.17, 38.28], [-6.78, 1.16, 37.32], [-7.3, 3.6, 37.16], [-6.25, 8.61, 37.16], [-9.3, 8.58, 35.8], [-9.3, 3.64, 35.8], [-9.24, 1.67, 34.42], [-4.31, 0.66, 34.42], [-6.78, 1.17, 34.27], [-6.78, 6.11, 33.31], [-7.3, 8.54, 33.15], [-6.25, 3.67, 33.15], [-9.3, 3.64, 31.79], [-9.3, 8.58, 31.8], [-4.35, 1.67, 30.43], [-9.22, 0.72, 30.54], [-1.68, 1.04, 29.81], [-6.77, 1.11, 30.63], [-7.36, 3.76, 28.98], [-6.37, 8.53, 29.16], [-8.71, 8.39, 26.76], [-9.48, 3.65, 27.81], [-9.31, 1.43, 26.93], [-4.57, 0.86, 26.85], [-6.86, 1.4, 27.82], [-6.78, 6.11, 49.05], [-2.18, 3.5, 49.15], [-1.3, 8.72, 49.15], [-4.26, 8.58, 47.69], [-9.3, 8.58, 47.93], [-9.33, 6.63, 46.48], [-4.22, 5.59, 46.48], [-6.78, 6.11, 46.07], [-1.74, 6.11, 45.48], [-2.26, 8.59, 45.15], [-1.22, 3.62, 45.15], [-4.26, 3.64, 43.81], [-4.26, 8.58, 43.82], [-4.2, 6.61, 42.44], [-9.35, 5.6, 42.44], [-1.74, 6.11, 42.29], [-6.78, 6.11, 41.32], [-2.26, 3.6, 41.17], [-1.22, 8.61, 41.16], [-4.26, 8.58, 39.8], [-4.26, 3.64, 39.81], [-9.24, 6.61, 38.43], [-4.31, 5.6, 38.43], [-6.78, 6.11, 38.28], [-1.74, 6.11, 37.32], [-2.26, 8.54, 37.16], [-1.22, 3.67, 37.16], [-4.26, 3.64, 35.8], [-4.26, 8.58, 35.8], [-4.2, 6.61, 34.42], [-9.35, 5.6, 34.42], [-1.74, 6.11, 34.27], [-1.74, 1.16, 33.31], [-2.26, 3.6, 33.15], [-1.22, 8.61, 33.15], [-4.26, 8.58, 31.79], [-4.26, 3.64, 31.8], [-9.35, 6.6, 30.45], [-4.27, 5.64, 30.45], [-6.82, 6.11, 30.07], [-1.73, 6.13, 29.91], [-2.27, 8.55, 28.97], [-1.31, 3.57, 29.27], [-4.15, 3.84, 27.72], [-4.39, 8.56, 27.8], [-4.29, 6.72, 26.28], [-9.82, 5.59, 26.42], [-1.91, 6.55, 26.92]], "relaxed_positions_A": [[-0.05, 9.72, 6.85], [-2.48, 9.73, 6.86], [-3.78, 1.92, 7.37], [-1.26, 0.34, 7.23], [-4.96, 4.06, 7.71], [-2.61, 4.04, 7.74], [-3.78, 8.1, 8.0], [-1.26, 1.48, 8.03], [-3.78, 4.67, 8.01], [-1.26, 7.42, 8.53], [-3.78, 5.84, 8.76], [-1.26, 8.42, 9.47], [-3.78, 1.74, 9.68], [-1.26, 5.14, 9.45], [-0.08, 8.97, 9.89], [-2.44, 8.98, 9.89], [-3.78, 2.94, 10.37], [-1.26, 1.34, 10.46], [-4.96, 3.48, 10.78], [-2.6, 3.48, 10.79], [-0.08, 6.39, 11.59], [-2.44, 6.39, 11.59], [-3.78, 8.48, 11.95], [-1.26, 6.93, 12.03], [-4.96, 0.84, 12.49], [-2.6, 0.84, 12.49], [-3.78, 4.67, 12.78], [-1.26, 8.09, 12.79], [-3.78, 1.42, 12.87], [-1.26, 4.05, 13.43], [-3.78, 2.48, 13.73], [-1.26, 5.11, 14.29], [-3.78, 8.33, 14.37], [-1.26, 1.86, 14.39], [-0.08, 5.69, 14.68], [-2.44, 5.69, 14.68], [-3.78, 9.5, 15.08], [-1.26, 7.92, 15.18], [-4.96, 0.17, 15.5], [-2.6, 0.17, 15.5], [-0.08, 3.08, 16.32], [-2.44, 3.08, 16.32], [-3.78, 5.21, 16.64], [-1.26, 3.63, 16.74], [-4.96, 7.44, 17.14], [-2.6, 7.44, 17.14], [-3.78, 1.39, 17.43], [-1.26, 4.8, 17.45], [-3.78, 8.02, 17.52], [-1.26, 0.77, 18.08], [-3.78, 9.08, 18.39], [-1.26, 1.83, 18.95], [-3.78, 5.04, 19.03], [-1.26, 8.46, 19.04], [-0.08, 2.41, 19.33], [-2.44, 2.41, 19.33], [-3.78, 6.21, 19.75], [-1.26, 4.66, 19.81], [-4.97, 6.75, 20.18], [-2.59, 6.76, 20.17], [-0.05, 9.61, 21.06], [-2.41, 9.66, 20.97], [-3.76, 1.89, 21.28], [-1.23, 0.3, 21.43], [-4.96, 4.16, 21.82], [-2.6, 4.11, 21.8], [-3.75, 7.99, 22.2], [-1.21, 1.49, 22.11], [-3.77, 4.71, 22.21], [-1.18, 7.27, 22.96], [-3.74, 5.73, 23.11], [-1.25, 8.38, 23.79], [-3.71, 1.88, 23.68], [-1.23, 5.0, 23.63], [-0.09, 8.89, 24.34], [-2.41, 9.08, 23.9], [-3.74, 2.96, 24.55], [-1.34, 1.29, 24.43], [-4.97, 3.47, 24.9], [-2.56, 3.4, 25.08], [-5.09, 9.72, 6.85], [-7.52, 9.73, 6.86], [-8.82, 1.92, 7.37], [-6.3, 0.34, 7.23], [-10.0, 4.06, 7.71], [-7.65, 4.04, 7.74], [-8.82, 8.1, 8.0], [-6.3, 1.48, 8.03], [-8.82, 4.67, 8.01], [-6.3, 7.42, 8.53], [-8.82, 5.84, 8.76], [-6.3, 8.42, 9.47], [-8.82, 1.74, 9.68], [-6.3, 5.14, 9.45], [-5.12, 8.97, 9.89], [-7.48, 8.98, 9.89], [-8.82, 2.94, 10.37], [-6.3, 1.34, 10.46], [-10.0, 3.48, 10.78], [-7.64, 3.48, 10.79], [-5.12, 6.39, 11.59], [-7.48, 6.39, 11.59], [-8.82, 8.48, 11.95], [-6.3, 6.93, 12.03], [-10.0, 0.84, 12.49], [-7.64, 0.84, 12.49], [-8.82, 4.67, 12.78], [-6.3, 8.09, 12.79], [-8.82, 1.42, 12.87], [-6.3, 4.05, 13.43], [-8.82, 2.48, 13.73], [-6.3, 5.11, 14.29], [-8.82, 8.33, 14.37], [-6.3, 1.86, 14.39], [-5.12, 5.69, 14.68], [-7.48, 5.69, 14.68], [-8.82, 9.5, 15.08], [-6.3, 7.92, 15.18], [-10.0, 0.17, 15.5], [-7.64, 0.17, 15.5], [-5.12, 3.08, 16.32], [-7.48, 3.08, 16.32], [-8.82, 5.21, 16.64], [-6.3, 3.63, 16.74], [-10.0, 7.44, 17.14], [-7.64, 7.44, 17.14], [-8.82, 1.39, 17.43], [-6.3, 4.8, 17.45], [-8.82, 8.02, 17.52], [-6.3, 0.77, 18.08], [-8.82, 9.08, 18.39], [-6.3, 1.83, 18.95], [-8.82, 5.04, 19.03], [-6.3, 8.46, 19.04], [-5.12, 2.41, 19.33], [-7.48, 2.41, 19.33], [-8.82, 6.21, 19.77], [-6.29, 4.64, 19.82], [-10.0, 6.76, 20.19], [-7.64, 6.74, 20.21], [-5.09, 9.64, 20.86], [-7.45, 9.61, 21.12], [-8.8, 1.88, 21.28], [-6.23, 0.31, 21.37], [-9.98, 4.19, 21.72], [-7.62, 4.11, 21.8], [-8.81, 7.96, 22.3], [-6.19, 1.55, 21.96], [-8.8, 4.71, 22.18], [-6.34, 7.26, 22.97], [-8.79, 5.72, 23.09], [-6.26, 8.41, 23.73], [-8.6, 1.53, 23.61], [-6.3, 5.03, 23.64], [-5.17, 9.21, 23.64], [-7.36, 8.86, 24.41], [-8.76, 2.75, 24.26], [-6.24, 1.34, 24.28], [-10.03, 3.23, 24.34], [-7.63, 3.38, 24.71], [-1.86, 1.23, 48.89], [-7.34, 8.5, 48.99], [-6.46, 3.83, 48.99], [-9.42, 3.69, 47.53], [-4.39, 3.7, 47.77], [-4.42, 1.74, 46.32], [-9.39, 0.71, 46.32], [-1.87, 1.22, 45.91], [-6.91, 1.22, 45.32], [-7.42, 3.71, 44.99], [-6.39, 8.62, 44.99], [-9.43, 8.64, 43.65], [-9.43, 3.7, 43.66], [-9.37, 1.73, 42.28], [-4.43, 0.72, 42.28], [-6.9, 1.23, 42.13], [-1.87, 1.22, 41.17], [-7.43, 8.6, 41.01], [-6.38, 3.73, 41.01], [-9.43, 3.7, 39.64], [-9.43, 8.64, 39.65], [-4.33, 1.73, 38.27], [-9.47, 0.72, 38.27], [-1.86, 1.23, 38.12], [-6.91, 1.22, 37.16], [-7.43, 3.66, 37.0], [-6.38, 8.67, 37.0], [-9.43, 8.64, 35.64], [-9.43, 3.7, 35.64], [-9.37, 1.73, 34.26], [-4.43, 0.72, 34.26], [-6.9, 1.23, 34.11], [-6.91, 6.17, 33.15], [-7.43, 8.6, 32.99], [-6.38, 3.73, 32.99], [-9.43, 3.7, 31.63], [-9.43, 8.64, 31.64], [-4.49, 1.75, 30.25], [-9.32, 0.79, 30.4], [-1.66, 1.09, 29.36], [-6.88, 1.14, 30.37], [-7.57, 3.88, 28.72], [-6.54, 8.54, 29.08], [-8.71, 8.45, 26.54], [-9.7, 3.76, 27.57], [-9.64, 1.45, 26.86], [-4.87, 0.91, 26.74], [-7.14, 1.56, 27.57], [-6.9, 6.17, 48.89], [-2.3, 3.56, 48.99], [-1.42, 8.77, 48.99], [-4.38, 8.64, 47.53], [-9.43, 8.64, 47.77], [-9.46, 6.69, 46.32], [-4.35, 5.65, 46.32], [-6.91, 6.17, 45.91], [-1.87, 6.16, 45.32], [-2.38, 8.65, 44.99], [-1.35, 3.68, 44.99], [-4.39, 3.7, 43.65], [-4.39, 8.64, 43.66], [-4.33, 6.67, 42.28], [-9.47, 5.66, 42.28], [-1.86, 6.17, 42.13], [-6.91, 6.17, 41.17], [-2.39, 3.66, 41.01], [-1.34, 8.67, 41.01], [-4.39, 8.64, 39.64], [-4.39, 3.7, 39.65], [-9.37, 6.67, 38.27], [-4.43, 5.66, 38.27], [-6.9, 6.17, 38.12], [-1.87, 6.17, 37.16], [-2.39, 8.6, 37.0], [-1.34, 3.73, 37.0], [-4.39, 3.7, 35.64], [-4.39, 8.64, 35.64], [-4.33, 6.67, 34.26], [-9.47, 5.66, 34.26], [-1.86, 6.17, 34.11], [-1.87, 1.22, 33.15], [-2.39, 3.66, 32.99], [-1.34, 8.67, 32.99], [-4.39, 8.64, 31.63], [-4.39, 3.7, 31.64], [-9.49, 6.67, 30.27], [-4.41, 5.69, 30.29], [-6.95, 6.13, 29.97], [-1.87, 6.22, 29.69], [-2.45, 8.63, 28.77], [-1.48, 3.66, 29.1], [-4.29, 3.85, 27.55], [-4.61, 8.6, 27.68], [-4.58, 6.75, 26.16], [-10.07, 5.74, 26.24], [-2.18, 6.6, 26.7]], "largest_force_eV_per_A": 0.074}, "notes_on_the_results": {"warnings": ["The joined cell has rearranged, moving an atom of Ag in Ag₂BaSnS₄ by 1.5 Å, and another search could end elsewhere."]}, "run_times": ["structure search with the learned potential PET-MAD and D3 (256 atoms): 773 s on 16 vCPUs (AMD EPYC).", "r²SCAN+rVV10 potentials and edges of a bulk crystal in our DFT code, 2 runs (8 to 20 atoms): 7 to 11 s each on 16 vCPUs (AMD EPYC, Intel Xeon).", "HSE06 band edges of a bulk crystal in our DFT code (20 atoms): 146 s on 16 vCPUs (AMD EPYC).", "HSE06 band edges of a bulk crystal in our DFT code (8 atoms): 9 s on 16 vCPUs (AMD EPYC).", "r²SCAN+rVV10 relaxation of a slab in our DFT code, 3 runs (96 to 256 atoms): 50 to 2,316 s each on 16 vCPUs (AMD EPYC, Intel Xeon).", "r²SCAN+rVV10 single point of a slab in our DFT code, 3 runs (96 to 256 atoms): 44 to 547 s each on 16 vCPUs (AMD EPYC)."]}